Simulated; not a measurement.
{"formula": "La2ScRhO6", "space_group": "P2_1/c", "property": "surface energy and band edges", "of": {"face": "(0 0 1)", "terminations": ["2 O, with ScRh at 0.37 Å beneath it as cut", "La2O2, with 2 O at 1.62 Å beneath it as cut"]}, "method": {"name": "r²SCAN on a slab", "program": "dft"}, "notes": ["The cut breaks 18.7 La–O (2.43 to 2.83 Å), 3.1 Rh–O (2.05 Å) and 3.1 Sc–O (2.07 Å) bonds per nm², for the two new faces together.", "The slab's two sides differ, so its energy and stress are their means, and any pair of numbers is in the order of the terminations.", "The slab is bare and stoichiometric. A learned potential (PET-OMat) chose its cut.", "The remaining notes are on the crystal's structure and ground state.", "In our tests on compounds of Rh, Ir, Pd, Pt or Au with oxygen or a halogen, the gap in r²SCAN was typically 30 to 50% narrower than HSE06's, which may itself be too wide."], "caution": "Some of these results are doubtful; see the notes after them.", "values": {"mean_surface_energy_J_per_m2": null, "ionisation_energy_eV": null, "electron_affinity_eV": null}, "structure": {"cell": {"a": 5.618, "b": 5.716, "c": 9.741, "beta": 124.95}, "sites": [["La", "4e", 0.2611, 0.0455, 0.7507], ["Sc", "2a", 0, 0, 0], ["Rh", "2d", 0.5, 0, 0.5], ["O", "4e", 0.1636, 0.0239, 0.2518], ["O", "4e", 0.255, 0.7062, 0.0472], ["O", "4e", 0.3422, 0.2083, 0.0461]], "relaxed_in": "r²SCAN", "starting_structure": "a guess, made by putting other elements into another crystal's structure, and relaxing or resizing it with learned potentials", "slab": {"atoms": 60, "thickness_A": 24.0, "surface_cell": {"a": 5.62, "b": 5.72, "gamma": 90.0}}}, "ground_state": {"method": "r²SCAN", "program": "dft", "energy_above_hull_meV_per_atom": 0, "magnetic_order": "none"}, "notes_on_the_results": {"notes": ["As cut, the slab has an electric field inside, from a polar cut or from charge that passes between its sides, and it wasn't relaxed. Another termination of this face needn't have one. Such a field tilts a slab's levels, and makes its energy depend on its thickness. So its figures are unreliable, and none is given as a value."], "on_the_method": {"known_error": "None applies, since it gives no value."}}, "run_times": {"this_property": ["The learned potential PET-OMat, first guess at the structure, which DFT may not use (20 atoms): 12 s on 4 vCPUs (AMD EPYC).", "The learned potential PET-OMat, screening and relaxations of candidate slabs, 4 runs (at most 128 atoms): from 64 s (1 face) to 5.7 min (14 faces) on 16 vCPUs, summing to 10 min.", "r²SCAN relaxation in a fixed cell, 6 runs (cell with vacuum): from 22 s (40 atoms, 9 k-points, 6 steps) to 55 s (60 atoms, 16 k-points, 5 steps) on 16 vCPUs (AMD EPYC), summing to 3.3 min.", "r²SCAN single point, 14 runs: from 10 s (20 atoms, 5×5×5 k-mesh) to 11 min (120 atoms, 50 k-points, cell with vacuum) on 16 vCPUs (AMD EPYC), summing to 23 min.", "r²SCAN single point, 6 runs: from 14 s (20 atoms, 4×4×4 k-mesh) to 44 s (40 atoms, 6 k-points, cell with vacuum) on 4 vCPUs (AMD EPYC), summing to 2.9 min.", "r²SCAN single point with band energies, 3 runs (60 atoms, cell with vacuum): from 71 s (12 k-points, bands at 22 k-points) to 89 s (12 k-points, bands at 29 k-points) on 16 vCPUs (AMD EPYC), summing to 3.9 min.", "r²SCAN single point with band energies, 2 runs (20 atoms, 36 k-points, bands at 1 k-point): 9 s each on 4 vCPUs (AMD EPYC).", "HSE06 single point with band energies (20 atoms, 36 k-points, bands at 4 k-points): 22 s on 16 vCPUs (AMD EPYC).", "HSE06 single point, 3 runs (40 atoms, cell with vacuum): from 58 s to 80 s (both of those: 6 k-points) on 16 vCPUs (AMD EPYC), summing to 3.3 min.", "Together these used 12 vCPU-hours.", "These runs were for 5 cuts of its faces together."]}}